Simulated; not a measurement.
{"material": "P-6m2 NbN(10-10) on Fm-3m LiCl(100)", "family": "metals on semiconductors and insulators", "design": {"substrate": "LiCl", "film": "NbN P-6m2", "fit": 1}, "method": "One abrupt interface between two stoichiometric slabs in vacuum, at 0 K, with the film strained to the substrate. Indices are on the axes of each space group's standard setting. Each crystal was relaxed beforehand in r²SCAN+rVV10 in VASP. The learned potential PET-MAD ranked its faces and endings, and with D3 chose the arrangement, and but for magnetic metals and some other magnets set the film's thinning and inner displacements and each slab's far face, which DFT holds as they are. r²SCAN+rVV10 in our DFT code (PAW, 480 eV, dipole correction) relaxed up to 6 Å on each side of the interface, and the same atoms of each slab alone, for up to three pairs of endings. The values are those of the pair with the highest work of separation less the cost of its two cuts, which is the potential's less what the bare slabs gain in DFT. Band edges are those of the unstrained bulk crystals in HSE06, plus any spin–orbit shift from r²SCAN in VASP, lined up by the atoms' potentials in each slab's middle, and followed to the interface along any field there.", "check_against_measurements": {"summary": "The barriers were compared with published measurements on 249 pairs, whatever face was measured and with a pair's two barriers related by its measured gap, and were 0.45 eV off for electrons and 0.53 for holes (root mean square), with the largest misses on wide gaps. Their differences between two substrates under one metal beat predicting none, though for electrons only narrowly without the gaps of over 5 eV, but those between two metals on one substrate didn't: they were 0.44 eV off against 0.38, though 70% of those measured at 0.2 eV or more had the right sign. The works were compared with those of 62 pairs, mostly from liquid drops on ceramics or glass and then raised by 28% (the median by which the solid metals' calculated surface energies exceed their liquids' measured surface tensions), and were 0.76 J/m² too high on average, most of all on nitrides, SiC and diamond, and their differences were worse than predicting none (1.04 against 0.54 J/m²). The dipole is unchecked. Where two metals' barriers were calculated to differ by 0.65 eV or more, the measured difference was typically a third of that, so a ranking of metals is the calculation's, and may not hold in real contacts. The 25 electron barriers that were calculated at 0.6 eV or less, with 1.5 eV or more for holes, were 0.5 eV too low on average. About a fifth of the library was added after this comparison: most of its magnets, ordered alloys and semimetals, every crystal of over 24 atoms, and those with Pr, Nd or a noble gas. Eleven electron barriers with those metals, seven of them Cr's, were then 0.77 eV off, or 0.43 without Cr on BN, which was 2.2 eV too low. Three more were stopped unfinished.", "properties": {"electron barrier": {"bar": "missed, with an error in a change of substrate of 0.63 eV, against a bar of 0.40 and 1.31 for predicting no change", "least_change_taken_as_resolved": "0.65 eV"}, "hole barrier": {"bar": "missed, with an error in a change of substrate of 0.80 eV, against a bar of 0.40 and 1.71 for predicting no change", "least_change_taken_as_resolved": "0.8 eV"}}, "failed": {"a barrier's change between two metals on one substrate": "an error of 0.44 eV, against a bar of 0.40 and 0.38 for predicting no change", "work of separation": "an error in a change of 1.04 J/m², against a bar of 0.45 and 0.54 for predicting no change"}}, "warnings": ["Nothing tests how far the two crystals would react in time, or whether this interface could be grown. Other faces, endings or oxygen contents can give very different values."], "caution": "Some of these results are doubtful; see the notes after them.", "substrate": {"formula": "LiCl", "space_group": "Fm-3m", "lattice_lengths_A": [5.083, 5.083, 5.083], "face": "(100)", "cells_in_the_ending": 1, "outer_planes_before_relaxing": "LiCl, LiCl at 2.5 Å", "on_the_relaxed_bare_face": "each element's outermost atom lies at a depth of 0.0 Å for Cl and 0.2 Å for Li", "hse06_gap_eV": 7.89, "r2scan_rvv10_gap_without_spin_orbit_coupling_eV": 7.33, "spin_orbit_coupling_included": false, "bare_ionisation_energy_eV": 7.84, "bare_electron_affinity_eV": -0.05}, "film": {"formula": "NbN", "space_group": "P-6m2", "lattice_lengths_A": [2.948, 2.948, 2.873], "face": "(10-10)", "cells_in_the_ending": 1, "outer_planes_before_relaxing": "N, Nb at 0.9 Å, N at 2.6 Å", "on_the_relaxed_bare_face": "each element's outermost atom lies at a depth of 0.0 Å for N and 0.6 Å for Nb", "note": "The lattice lengths are the unstrained crystal's, and the bare levels the strained film's.", "bare_work_function_eV": 5.6}, "fit": "8 cells of NbN(10-10) on 5 of LiCl(100), with [1-21-3] along [01-3], in 64.6 Å² and 160 atoms; the film is strained by −1.1% and −3.6% in the plane and +1.3% along its normal", "values": {"electron_barrier_eV": 5.56, "hole_barrier_eV": 2.33, "work_of_separation_J_per_m2": 0.29, "shortest_distance_across_A": 3.18, "interface_dipole_eV": 0.09}, "standard_errors": {}, "definitions": {"electron_barrier_eV": "The substrate's conduction edge less the Fermi level.", "hole_barrier_eV": "The Fermi level less the substrate's valence edge.", "work_of_separation_J_per_m2": "The energy to part the interface into two relaxed slabs, with the film still strained.", "shortest_distance_across_A": "The shortest distance between an atom of the substrate and one of the film.", "interface_dipole_eV": "How far joining raises the film's levels against the substrate's, from where a common vacuum level puts them."}, "search": ["the learned potential PET-MAD, with D3's dispersion, relaxed 32 placings, and has a work of separation of 0.35 J/m² for this one", "LiCl ends, before relaxing and in one cell of its face, in LiCl, LiCl at 2.5 Å", "NbN ends, before relaxing and in one cell of its face, in N, Nb at 0.9 Å, N at 2.6 Å"], "other_endings": [], "bonding": "shortest distance across 3.18 Å (N–Li, the film's atom first); contacts within 1.17 times their covalent radii and 0.7 Å of both atoms' shortest: none", "structure": {"cell_A": [[3.594, 7.188, 0.0], [-7.188, 3.594, 0.0], [0.0, 0.0, 44.8]], "symbols": "Li Cl Li Cl Li Cl Li Cl Li Cl Li Cl Li Cl Li Cl Li Cl Li Cl Li Cl Li Cl Li Cl Li Cl Li Cl Li Cl Li Cl Li Cl Li Cl Li Cl Li Cl Li Cl Li Cl Li Cl Li Cl Li Cl Li Cl Li Cl Li Cl Li Cl Li Cl Li Cl Li Cl Li Cl Li Cl Li Cl Li Cl Li Cl Li Cl Li Cl Nb N Nb N Nb N Nb N Nb N Nb N Nb N Nb N Nb N Nb N Nb N Nb N Nb N Nb N Nb N Nb N Nb N Nb N Nb N Nb N Nb N Nb N Nb N Nb N Nb N Nb N Nb N Nb N Nb N Nb N Nb N Nb N Nb N Nb N Nb N Nb N Nb N Nb N Nb N Nb N", "substrate_atoms": 80, "positions_from_the_learned_potential_A": [[-1.79, 5.39, 6.68], [-3.59, 3.59, 6.5], [-3.58, 3.6, 9.04], [-1.8, 5.39, 9.11], [-1.8, 5.39, 11.63], [-3.59, 3.59, 11.63], [-3.59, 3.59, 14.17], [-1.8, 5.39, 14.17], [-1.8, 5.39, 16.71], [-3.59, 3.59, 16.71], [-3.59, 3.59, 19.25], [-1.8, 5.39, 19.25], [-1.8, 5.38, 21.81], [-3.59, 3.59, 21.78], [-3.61, 3.55, 24.25], [-1.82, 5.36, 24.29], [-1.79, 8.99, 6.68], [-3.59, 7.19, 6.5], [-3.58, 7.19, 9.04], [-1.8, 8.98, 9.11], [-1.8, 8.98, 11.63], [-3.59, 7.19, 11.63], [-3.59, 7.19, 14.17], [-1.8, 8.98, 14.17], [-1.8, 8.98, 16.71], [-3.59, 7.19, 16.71], [-3.59, 7.19, 19.25], [-1.8, 8.98, 19.25], [-1.78, 8.99, 21.81], [-3.59, 7.19, 21.76], [-3.6, 7.2, 24.17], [-1.75, 8.96, 24.28], [-5.39, 5.39, 6.68], [-3.59, 10.78, 6.5], [-7.18, 3.6, 9.04], [-5.39, 5.39, 9.11], [-5.39, 5.39, 11.63], [0.0, 0.0, 11.63], [0.0, 0.0, 14.17], [-5.39, 5.39, 14.17], [-5.39, 5.39, 16.71], [0.0, 0.0, 16.71], [0.0, 0.0, 19.25], [-5.39, 5.39, 19.25], [-5.4, 5.4, 21.81], [0.01, 0.02, 21.78], [-7.16, 3.64, 24.24], [-5.42, 5.43, 24.3], [1.8, 5.39, 6.68], [0.0, 3.59, 6.5], [0.01, 3.6, 9.04], [1.8, 5.39, 9.11], [1.8, 5.39, 11.63], [-0.0, 3.59, 11.63], [-0.0, 3.59, 14.17], [1.8, 5.39, 14.17], [1.8, 5.39, 16.71], [-0.0, 3.59, 16.71], [-0.0, 3.59, 19.25], [1.8, 5.39, 19.25], [1.8, 5.41, 21.81], [-0.01, 3.6, 21.78], [-0.05, 3.61, 24.25], [1.83, 5.43, 24.29], [-1.79, 1.8, 6.68], [0.0, 7.19, 6.5], [0.01, 7.19, 9.04], [-1.8, 1.79, 9.11], [-1.8, 1.8, 11.63], [-0.0, 7.19, 11.63], [-0.0, 7.19, 14.17], [-1.8, 1.8, 14.17], [-1.8, 1.8, 16.71], [-0.0, 7.19, 16.71], [-0.0, 7.19, 19.25], [-1.8, 1.8, 19.25], [-1.8, 1.8, 21.82], [0.01, 7.19, 21.78], [0.04, 7.16, 24.24], [-1.79, 1.8, 24.41], [2.74, 6.31, 38.3], [1.84, 4.51, 37.4], [1.39, 5.85, 35.71], [0.49, 4.06, 34.83], [2.74, 6.3, 33.12], [1.84, 4.51, 32.24], [1.39, 5.86, 30.53], [0.49, 4.05, 29.66], [0.04, 5.41, 27.9], [1.85, 4.49, 27.3], [0.94, 2.71, 38.3], [0.04, 0.91, 37.4], [-0.41, 2.26, 35.71], [2.29, 7.65, 34.83], [0.94, 2.71, 33.12], [0.05, 0.91, 32.24], [-0.41, 2.26, 30.52], [2.29, 7.65, 29.65], [-1.75, 1.81, 27.85], [0.05, 0.9, 27.24], [-3.55, 7.2, 38.3], [-4.45, 5.4, 37.4], [-4.9, 6.75, 35.71], [-5.8, 4.96, 34.83], [-3.55, 7.2, 33.12], [-4.44, 5.41, 32.24], [-4.9, 6.75, 30.54], [-5.8, 4.95, 29.66], [0.95, 2.71, 27.89], [-4.43, 5.41, 27.3], [-0.86, 8.1, 38.3], [-1.76, 6.3, 37.4], [-2.2, 7.65, 35.71], [-3.1, 5.85, 34.83], [-0.85, 8.1, 33.12], [-1.75, 6.3, 32.24], [-2.2, 7.65, 30.54], [-3.09, 5.85, 29.68], [-3.55, 7.2, 27.94], [-1.76, 6.32, 27.29], [-5.35, 3.61, 38.3], [-2.65, 9.0, 37.4], [-3.1, 10.35, 35.71], [-4.0, 8.55, 34.83], [-5.35, 3.61, 33.12], [-2.65, 9.0, 32.24], [-3.1, 10.35, 30.53], [-4.0, 8.55, 29.68], [2.73, 6.3, 27.89], [-2.67, 9.0, 27.3], [-2.65, 4.51, 38.3], [-3.55, 2.71, 37.4], [-4.0, 4.06, 35.71], [-1.31, 9.45, 34.83], [-2.65, 4.51, 33.12], [-3.55, 2.71, 32.24], [-4.0, 4.05, 30.53], [-1.3, 9.45, 29.66], [-5.35, 3.61, 27.9], [-3.56, 2.72, 27.25], [0.04, 5.41, 38.3], [-0.86, 3.61, 37.4], [-1.31, 4.96, 35.71], [-2.2, 3.16, 34.83], [0.04, 5.41, 33.12], [-0.85, 3.61, 32.24], [-1.3, 4.95, 30.53], [-2.2, 3.15, 29.64], [-2.65, 4.51, 27.89], [-0.84, 3.61, 27.24], [-1.75, 1.81, 38.3], [0.94, 7.2, 37.4], [0.49, 8.55, 35.71], [-0.41, 6.75, 34.83], [-1.75, 1.81, 33.12], [0.95, 7.2, 32.24], [0.5, 8.55, 30.52], [-0.4, 6.75, 29.66], [-0.86, 8.11, 27.89], [0.93, 7.19, 27.25]], "relaxed_positions_A": [[-1.79, 5.39, 6.68], [-3.59, 3.59, 6.5], [-3.58, 3.6, 9.04], [-1.8, 5.39, 9.11], [-1.8, 5.39, 11.63], [-3.59, 3.59, 11.63], [-3.59, 3.59, 14.17], [-1.8, 5.39, 14.17], [-1.8, 5.39, 16.71], [-3.59, 3.59, 16.71], [-3.59, 3.59, 19.25], [-1.8, 5.39, 19.25], [-1.8, 5.38, 21.79], [-3.59, 3.59, 21.76], [-3.6, 3.55, 24.22], [-1.83, 5.36, 24.29], [-1.79, 8.99, 6.68], [-3.59, 7.19, 6.5], [-3.58, 7.19, 9.04], [-1.8, 8.98, 9.11], [-1.8, 8.98, 11.63], [-3.59, 7.19, 11.63], [-3.59, 7.19, 14.17], [-1.8, 8.98, 14.17], [-1.8, 8.98, 16.71], [-3.59, 7.19, 16.71], [-3.59, 7.19, 19.25], [-1.8, 8.98, 19.25], [-1.78, 8.98, 21.79], [-3.59, 7.19, 21.74], [-3.6, 7.19, 24.12], [-1.77, 8.96, 24.28], [-5.39, 5.39, 6.68], [-3.59, 10.78, 6.5], [-7.18, 3.6, 9.04], [-5.39, 5.39, 9.11], [-5.39, 5.39, 11.63], [0.0, 0.0, 11.63], [0.0, 0.0, 14.17], [-5.39, 5.39, 14.17], [-5.39, 5.39, 16.71], [0.0, 0.0, 16.71], [0.0, 0.0, 19.25], [-5.39, 5.39, 19.25], [-5.4, 5.4, 21.79], [0.0, 0.01, 21.76], [-7.17, 3.64, 24.21], [-5.42, 5.42, 24.29], [1.8, 5.39, 6.68], [0.0, 3.59, 6.5], [0.01, 3.6, 9.04], [1.8, 5.39, 9.11], [1.8, 5.39, 11.63], [0.0, 3.59, 11.63], [0.0, 3.59, 14.17], [1.8, 5.39, 14.17], [1.8, 5.39, 16.71], [0.0, 3.59, 16.71], [0.0, 3.59, 19.25], [1.8, 5.39, 19.25], [1.8, 5.4, 21.79], [-0.01, 3.6, 21.76], [-0.05, 3.61, 24.22], [1.82, 5.43, 24.29], [-1.79, 1.8, 6.68], [0.0, 7.19, 6.5], [0.01, 7.19, 9.04], [-1.8, 1.79, 9.11], [-1.8, 1.8, 11.63], [0.0, 7.19, 11.63], [0.0, 7.19, 14.17], [-1.8, 1.8, 14.17], [-1.8, 1.8, 16.71], [0.0, 7.19, 16.71], [0.0, 7.19, 19.25], [-1.8, 1.8, 19.25], [-1.8, 1.8, 21.79], [0.01, 7.19, 21.76], [0.04, 7.18, 24.21], [-1.79, 1.8, 24.4], [2.74, 6.3, 38.38], [1.84, 4.51, 37.47], [1.39, 5.85, 35.79], [0.49, 4.06, 34.91], [2.74, 6.3, 33.19], [1.84, 4.51, 32.32], [1.39, 5.86, 30.6], [0.49, 4.06, 29.72], [0.04, 5.4, 27.96], [1.85, 4.49, 27.35], [0.94, 2.71, 38.38], [0.04, 0.91, 37.47], [-0.41, 2.26, 35.79], [2.29, 7.65, 34.91], [0.94, 2.71, 33.19], [0.05, 0.91, 32.32], [-0.41, 2.26, 30.59], [2.29, 7.65, 29.71], [-1.75, 1.81, 27.91], [0.05, 0.89, 27.31], [-3.55, 7.2, 38.38], [-4.45, 5.4, 37.47], [-4.9, 6.75, 35.79], [-5.8, 4.95, 34.91], [-3.55, 7.2, 33.19], [-4.45, 5.4, 32.32], [-4.9, 6.75, 30.6], [-5.8, 4.95, 29.72], [0.95, 2.71, 27.96], [-4.43, 5.41, 27.35], [-0.86, 8.1, 38.38], [-1.76, 6.3, 37.47], [-2.21, 7.65, 35.79], [-3.1, 5.85, 34.91], [-0.86, 8.1, 33.19], [-1.75, 6.3, 32.32], [-2.2, 7.65, 30.6], [-3.1, 5.85, 29.74], [-3.55, 7.2, 27.99], [-1.75, 6.32, 27.35], [-5.35, 3.61, 38.38], [-2.66, 9.0, 37.47], [-3.1, 10.35, 35.79], [-4.0, 8.55, 34.91], [-5.35, 3.61, 33.19], [-2.65, 9.0, 32.32], [-3.1, 10.35, 30.59], [-4.0, 8.55, 29.74], [2.74, 6.3, 27.96], [-2.67, 9.0, 27.35], [-2.65, 4.51, 38.38], [-3.55, 2.71, 37.47], [-4.0, 4.06, 35.79], [-1.31, 9.45, 34.91], [-2.65, 4.51, 33.19], [-3.55, 2.71, 32.32], [-4.0, 4.06, 30.59], [-1.3, 9.45, 29.72], [-5.35, 3.61, 27.96], [-3.56, 2.73, 27.3], [0.04, 5.41, 38.38], [-0.86, 3.61, 37.47], [-1.31, 4.95, 35.79], [-2.21, 3.16, 34.91], [0.04, 5.4, 33.19], [-0.85, 3.61, 32.32], [-1.3, 4.95, 30.59], [-2.2, 3.16, 29.71], [-2.65, 4.51, 27.96], [-0.84, 3.61, 27.3], [-1.76, 1.81, 38.38], [0.94, 7.2, 37.47], [0.49, 8.55, 35.79], [-0.41, 6.75, 34.91], [-1.75, 1.81, 33.19], [0.94, 7.2, 32.32], [0.5, 8.55, 30.59], [-0.4, 6.75, 29.72], [-0.86, 8.1, 27.96], [0.93, 7.19, 27.31]], "largest_force_eV_per_A": 0.019}, "notes_on_the_results": {"known_limit": "Against measurements of liquid metals on crystals with a gap, this method's works of separation did worse than predicting no change. They are those of ideal, clean faces, and can be many times the measured ones, above all on diamond, SiC and nitrides. Our DFT code often warns that a k-mesh, which is shifted off Γ, lacks the crystal's symmetry. For 107 bulk crystals with that warning, the HSE06 gaps were within 0.1 eV of VASP's. Its effect on the slabs is untested. "}, "run_times": ["structure search with the learned potential PET-MAD and D3 (160 atoms): 207 s on 16 vCPUs (AMD EPYC).", "r²SCAN+rVV10 potentials and edges of a bulk crystal in our DFT code (2 atoms): 7 s on 16 vCPUs (AMD EPYC).", "HSE06 band edges of a bulk crystal in our DFT code (2 atoms): 4 s on 16 vCPUs (AMD EPYC).", "r²SCAN+rVV10 relaxation of a slab in our DFT code, 3 runs (80 to 160 atoms): 36 to 305 s each on 16 vCPUs (Intel Xeon).", "r²SCAN+rVV10 single point of a slab in our DFT code, 3 runs (80 to 160 atoms): 42 to 370 s each on 16 vCPUs (Intel Xeon)."]}